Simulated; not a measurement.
{"material": "Pm-3m TbMg(100) on Pm-3m SrTiO₃(100)", "family": "metals on semiconductors and insulators", "design": {"substrate": "SrTiO3", "film": "TbMg", "fit": 1}, "method": "One abrupt interface between two stoichiometric slabs in vacuum, at 0 K, with the film strained to the substrate. Indices are on the axes of each space group's standard setting. Each crystal was relaxed beforehand in r²SCAN+rVV10 in VASP. The learned potential PET-MAD ranked its faces and endings, and with D3 chose the arrangement, and but for magnetic metals and some other magnets set the film's thinning and inner displacements and each slab's far face, which DFT holds as they are. r²SCAN+rVV10 in our DFT code (PAW, 480 eV, dipole correction) relaxed up to 6 Å on each side of the interface, and the same atoms of each slab alone, for up to three pairs of endings. The values are those of the pair with the highest work of separation less the cost of its two cuts, which is the potential's less what the bare slabs gain in DFT. Band edges are those of the unstrained bulk crystals in HSE06, plus any spin–orbit shift from r²SCAN in VASP, lined up by the atoms' potentials in each slab's middle, and followed to the interface along any field there.", "check_against_measurements": {"summary": "The barriers were compared with published measurements on 249 pairs, whatever face was measured and with a pair's two barriers related by its measured gap, and were 0.45 eV off for electrons and 0.53 for holes (root mean square), with the largest misses on wide gaps. Their differences between two substrates under one metal beat predicting none, though for electrons only narrowly without the gaps of over 5 eV, but those between two metals on one substrate didn't: they were 0.44 eV off against 0.38, though 70% of those measured at 0.2 eV or more had the right sign. The works were compared with those of 62 pairs, mostly from liquid drops on ceramics or glass and then raised by 28% (the median by which the solid metals' calculated surface energies exceed their liquids' measured surface tensions), and were 0.76 J/m² too high on average, most of all on nitrides, SiC and diamond, and their differences were worse than predicting none (1.04 against 0.54 J/m²). The dipole is unchecked. Where two metals' barriers were calculated to differ by 0.65 eV or more, the measured difference was typically a third of that, so a ranking of metals is the calculation's, and may not hold in real contacts. The 25 electron barriers that were calculated at 0.6 eV or less, with 1.5 eV or more for holes, were 0.5 eV too low on average. About a fifth of the library was added after this comparison: most of its magnets, ordered alloys and semimetals, every crystal of over 24 atoms, and those with Pr, Nd or a noble gas. Eleven electron barriers with those metals, seven of them Cr's, were then 0.77 eV off, or 0.43 without Cr on BN, which was 2.2 eV too low. Three more were stopped unfinished.", "properties": {"electron barrier": {"bar": "missed, with an error in a change of substrate of 0.63 eV, against a bar of 0.40 and 1.31 for predicting no change", "least_change_taken_as_resolved": "0.65 eV"}, "hole barrier": {"bar": "missed, with an error in a change of substrate of 0.80 eV, against a bar of 0.40 and 1.71 for predicting no change", "least_change_taken_as_resolved": "0.8 eV"}}, "failed": {"a barrier's change between two metals on one substrate": "an error of 0.44 eV, against a bar of 0.40 and 0.38 for predicting no change", "work of separation": "an error in a change of 1.04 J/m², against a bar of 0.45 and 0.54 for predicting no change"}}, "known_limit": "Against measurements of liquid metals on crystals with a gap, this method's works of separation did worse than predicting no change. They are those of ideal, clean faces, and can be many times the measured ones, above all on diamond, SiC and nitrides. Where our DFT code holds a lanthanide's 4f shell in the core, it uses pslibrary's PAW files with an added f projector. That projector was set by agreement with VASP, so a repeat in VASP isn't wholly independent.", "warnings": ["The 4f electrons of Tb are held in the core, as for a trivalent atom, by pslibrary's PAW files with an added f projector that was set by agreement with VASP.", "Nothing tests how far the two crystals would react in time, or whether this interface could be grown. Other faces, endings or oxygen contents can give very different values."], "caution": "Some of these results are doubtful; see the notes after them.", "substrate": {"formula": "SrTiO3", "space_group": "Pm-3m", "lattice_lengths_A": [3.902, 3.902, 3.902], "face": "(100)", "cells_in_the_ending": 1, "outer_planes_before_relaxing": "TiO₂, SrO at 2.0 Å", "on_the_relaxed_bare_face": "each element's outermost atom lies at a depth of 0.0 Å for O, 0.1 Å for Ti and 1.8 Å for Sr", "hse06_gap_eV": 3.34, "r2scan_rvv10_gap_without_spin_orbit_coupling_eV": 2.27, "spin_orbit_coupling_included": true, "bare_ionisation_energy_eV": 7.16, "bare_electron_affinity_eV": 3.82}, "film": {"formula": "TbMg", "space_group": "Pm-3m", "lattice_lengths_A": [3.788, 3.788, 3.788], "face": "(100)", "cells_in_the_ending": 1, "outer_planes_before_relaxing": "Tb, Mg at 1.9 Å", "on_the_relaxed_bare_face": "each element's outermost atom lies at a depth of 0.0 Å for Tb and 1.8 Å for Mg", "note": "The lattice lengths are the unstrained crystal's, and the bare levels the strained film's.", "bare_work_function_eV": 2.92}, "fit": "1 cell of TbMg(100) on 1 of SrTiO₃(100), with [001] along [010], in 15.2 Å² and 33 atoms; the film is strained by +3.0% and +3.0% in the plane and −3.3% along its normal", "values": {"electron_barrier_eV": 0.1, "hole_barrier_eV": 3.24, "work_of_separation_J_per_m2": 3.94, "shortest_distance_across_A": 2.39, "interface_dipole_eV": -1.0}, "standard_errors": {"electron_barrier_eV": 0.2, "hole_barrier_eV": 0.2, "interface_dipole_eV": 0.2}, "definitions": {"electron_barrier_eV": "The substrate's conduction edge less the Fermi level.", "hole_barrier_eV": "The Fermi level less the substrate's valence edge.", "work_of_separation_J_per_m2": "The energy to part the interface into two relaxed slabs, with the film still strained.", "shortest_distance_across_A": "The shortest distance between an atom of the substrate and one of the film.", "interface_dipole_eV": "How far joining raises the film's levels against the substrate's, from where a common vacuum level puts them.", "standard_errors": "Rough allowances for tied endings, a field in a slab, charge in r²SCAN's bands or a semimetal's gap on the k-mesh. They aren't statistical, and leave out the method's own error."}, "search": ["the learned potential PET-MAD, with D3's dispersion, relaxed 32 placings of 4 pairs of endings, and has a work of separation of 4.06 J/m² for this one", "SrTiO₃ ends, before relaxing and in one cell of its face, in TiO₂, SrO at 2.0 Å", "TbMg ends, before relaxing and in one cell of its face, in Tb, Mg at 1.9 Å", "the potential has no spin, and was given Y in place of Tb"], "other_endings": [], "bonding": "shortest distance across 2.39 Å (Tb–O, the film's atom first); contacts within 1.17 times their covalent radii and 0.7 Å of both atoms' shortest: Tb–O 26.3 per nm² at 2.39 Å", "structure": {"cell_A": [[3.902, 0.0, 0.0], [0.0, 3.902, 0.0], [0.0, 0.0, 46.08]], "symbols": "Sr O Ti O O Sr O Ti O O Sr O Ti O O Sr O Ti O O Sr O Ti O O Mg Tb Mg Tb Mg Tb Mg Tb", "substrate_atoms": 25, "positions_from_the_learned_potential_A": [[0.0, 0.0, 7.16], [1.95, 1.95, 6.95], [1.95, 1.95, 8.85], [3.9, 1.95, 8.9], [1.95, 3.9, 8.89], [0.0, 0.0, 10.9], [1.95, 1.95, 10.86], [1.95, 1.95, 12.8], [0.0, 1.95, 12.8], [1.95, 0.0, 12.8], [0.0, 0.0, 14.75], [1.95, 1.95, 14.75], [1.95, 1.95, 16.7], [0.0, 1.95, 16.7], [1.95, 0.0, 16.7], [0.0, 0.0, 18.65], [1.95, 1.95, 18.65], [1.95, 1.95, 20.56], [0.0, 1.95, 20.64], [1.95, 0.0, 20.64], [3.9, 3.9, 22.4], [1.96, 1.95, 22.62], [1.95, 1.95, 24.53], [0.01, 1.96, 24.71], [1.96, 0.0, 24.71], [1.96, 1.96, 39.13], [0.01, 0.01, 37.27], [1.96, 1.96, 35.41], [0.01, 0.01, 33.6], [1.96, 1.96, 31.77], [0.01, 0.01, 29.97], [1.96, 1.96, 28.1], [0.01, 0.0, 26.1]], "relaxed_positions_A": [[0.0, 0.0, 7.16], [1.95, 1.95, 6.95], [1.95, 1.95, 8.85], [3.9, 1.95, 8.9], [1.95, 3.9, 8.89], [0.0, 0.0, 10.9], [1.95, 1.95, 10.86], [1.95, 1.95, 12.8], [0.0, 1.95, 12.8], [1.95, 0.0, 12.8], [0.0, 0.0, 14.75], [1.95, 1.95, 14.75], [1.95, 1.95, 16.7], [0.0, 1.95, 16.7], [1.95, 0.0, 16.7], [0.0, 0.0, 18.65], [1.95, 1.95, 18.65], [1.95, 1.95, 20.57], [0.0, 1.95, 20.64], [1.95, 0.0, 20.64], [3.9, 3.9, 22.4], [1.95, 1.95, 22.63], [1.95, 1.95, 24.53], [0.0, 1.95, 24.72], [1.96, 0.0, 24.72], [1.96, 1.95, 39.16], [0.0, 0.0, 37.29], [1.96, 1.95, 35.44], [0.01, 0.0, 33.63], [1.96, 1.96, 31.8], [0.01, 0.0, 29.97], [1.96, 1.95, 28.11], [0.0, 0.0, 26.1]], "largest_force_eV_per_A": 0.015}, "notes_on_the_results": {"warnings": ["The Fermi level has reached r²SCAN's own conduction band, whose carriers hold it back, so the barriers are less sure. The edges are read just behind the relaxed atoms."]}, "run_times": ["structure search with the learned potential PET-MAD and D3 (33 atoms): 108 s on 16 vCPUs (Intel Xeon).", "r²SCAN+rVV10 potentials and edges of a bulk crystal in our DFT code (5 atoms): 4 s on 16 vCPUs (AMD EPYC).", "HSE06 band edges of a bulk crystal in our DFT code (5 atoms): 5 s on 16 vCPUs (Intel Xeon).", "r²SCAN+rVV10 relaxation of a slab in our DFT code, 3 runs (8 to 33 atoms): 11 to 38 s each on 16 vCPUs (AMD EPYC, Intel Xeon).", "r²SCAN+rVV10 single point of a slab in our DFT code, 3 runs (8 to 33 atoms): 14 to 58 s each on 16 vCPUs (Intel Xeon)."]}